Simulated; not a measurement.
{"formula": "RaSrPb2O6", "space_group": "Pmc2_1", "property": "orbital make-up of the electronic states", "method": {"name": "r²SCAN, with Löwdin's projections of the states", "program": "our DFT code", "known_error": "In our tests on 61 crystals, our DFT code and VASP agreed within 0.05 eV on a centre and 1 point on a share nine times in ten, but another choice of orbitals often changes a share by 10 to 60% of itself, and typically moves a centre by 0.1 eV, or by 0.3 for an early metal's d and 0.7 for a metal's p."}, "notes": ["Our DFT code projects the states on free atoms' orbitals, made orthogonal by Löwdin's method, and our own script averages over energy, so counts and shares are approximate.", "A shell's centre is the mean energy of the middle 80% of its filled states, over all its element's atoms, and its marks are the means around their 10% and 90% points. Its count includes its share of the bonds, so a formally empty shell has one too.", "What a shell has below the lowest energy that is counted, as in the 2s bands of N, O and F, is left out, so its count can be short.", "Energies are from the valence-band top, and states are counted down to −12 eV, or −17 for Pb 6s. A shell may have gaps between its marks, so its centre is a mean and needn't be a level. Weight in a distant band can pull a mark far out, and the centre too.", "The shares of the highest filled and the lowest empty state are means over any states that are degenerate with them. Those within 0.3 eV can differ, since a flatter band nearby can outweigh that state.", "The rest of the states lies in shells that aren't named, such as most elements' outer s, or in no orbital, as between the atoms. Most metals' empty p shells aren't projected on, so their neighbours' counts and shares take in part of that weight.", "The empty d shells of Ra and Sr are projected on for the shares, and not for the counts.", "The d shells of Ra and Sr are wide enough to take in part of the neighbours' states, so their weight in the filled states can be too high.", "These states are calculated without spin–orbit coupling, which would split Pb 6p.", "The remaining notes are on the crystal's structure and ground state.", "Nearly all the compounds of Ra from which the hull is built are copies of like elements' compounds, so a missing competing phase is likelier than usual."], "structure": {"cell": {"a": 8.556, "b": 6.029, "c": 6.055}, "sites": [["Ra", "2a", 0, 0.2434, 0], ["Sr", "2b", 0.5, 0.2529, 0.0611], ["Pb", "4c", 0.2573, 0.2496, 0.5223], ["O", "2a", 0, 0.2982, 0.5212], ["O", "2b", 0.5, 0.1642, 0.4857], ["O", "4c", 0.2289, 0.0385, 0.2325], ["O", "4c", 0.3007, 0.4655, 0.8041]], "relaxed_in": "r²SCAN", "starting_structure": "a guess, made by putting other elements into another crystal's structure, with its cell estimated from like compounds, by learned potentials and a fit to DFT's volumes"}, "values": {"filled_shells": {"Pb 6s": {"electrons_per_atom": 0.9, "centre_eV": -6.72, "lower_mark_eV": -9.0, "upper_mark_eV": -4.1}, "Pb 6p": {"electrons_per_atom": 0.9, "centre_eV": -2.99, "lower_mark_eV": -5.6, "upper_mark_eV": -1.5}, "O 2p": {"electrons_per_atom": 5.1, "centre_eV": -1.35, "lower_mark_eV": -4.2, "upper_mark_eV": -0.3}}, "shares_within_0.3_eV_of_the_valence_band_top_percent": {"O 2p": 94, "Ra 6d": 1, "Sr 4d": 1, "the rest": 4}, "shares_within_0.3_eV_of_the_conduction_band_bottom_percent": {"O 2p": 65, "Pb 6s": 21, "Pb 6p": 1, "Sr 4d": 1, "Ra 6d": 1, "the rest": 12}, "shares_of_the_highest_filled_state_percent": {"O 2p": 95, "Ra 6d": 1, "the rest": 4}, "shares_of_the_lowest_empty_state_percent": {"O 2p": 71, "Pb 6s": 15, "the rest": 13}}, "ground_state": {"method": "r²SCAN", "program": "our DFT code", "energy_above_hull_meV_per_atom": 20, "magnetic_order": "none"}, "notes_on_the_results": {"notes": ["The remaining notes are on the crystal's structure and ground state.", "At its size, the gap in r²SCAN is typically 20 to 40% too narrow, by our tests, and can be under half the real one."]}, "run_times": {"this_property": ["Our DFT code, r²SCAN single point with density of states, 2 runs (20 atoms, 100 k-points, 567-point k-mesh for the density of states): 68 s to 1.9 min each on 16 vCPUs (Intel Xeon).", "Of these, the runs added for the analysis of the shells (methods run: r²SCAN) used 18 vCPU-minutes.", "Of these, the runs added for the analysis of the band edges (methods run: r²SCAN) used 31 vCPU-minutes.", "A calculation may also rest on runs that weren't added for it."]}}